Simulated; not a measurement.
{"kind": "a ferroelectric domain wall in a random alloy", "material": "Al₀.₈₃₃La₀.₁₆₇N", "phase": "wurtzite (P6₃mc), whose non-polar parent has flat hexagonal layers. That phase is assumed, and needn't be the stable one, nor switch in practice", "condition": "on its own relaxed lattice", "wall": "180° wall on (10-10), the zigzag inversion boundary IDB*", "method": "Plane-wave PAW DFT at 0 K, with no applied field and no zero-point energy, in the DFT code, whose builds are named with the runs below. The main method is r²SCAN+rVV10, on whose forces the structures were relaxed. The periodic cell has 216 sites and two walls, and is 25 Å long. The learned potential PET-MAD proposed some starts and steps.", "no_result": "On relaxing in r²SCAN+rVV10, even a single domain didn't stay polar throughout. In its two polarities, 2 and 0 of its 54 rows went nearly halfway to reversing, or further.", "run_times": ["r²SCAN+rVV10 relaxation of the unit cell, with starts or steps proposed by the learned potential PET-MAD, and its Berry phases (4 atoms): 26 s on 8 vCPUs (AMD EPYC).", "r²SCAN+rVV10 relaxations and elastic bands of a clean wall in the DFT code, with starts or steps proposed by the learned potential PET-MAD (36 atoms): 259 s on 8 vCPUs (AMD EPYC).", "r²SCAN+rVV10 single points, with a search for lower electronic states (36 atoms): 39 s on 8 vCPUs (AMD EPYC).", "r²SCAN+rVV10 relaxations of the alloy's two single domains, in the DFT code, with starts or steps proposed by the learned potential PET-MAD (216 atoms): 582 s on 16 vCPUs (AMD EPYC)."]}